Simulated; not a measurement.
{"series": "Adsorption of the compounds MMe3 on β-Si₃N₄(0001) with 6.0 OH and 6.0 NH per nm²", "what_changes": "the central atom M", "about": "These values are gathered from the members' own records, and the series may have further members that aren't given here. A pair of members is compared in the methods that have both. The methods disagree on it if two put it in opposite orders, each by more than any stated margin, and it's otherwise too close to tell if one is within that margin. Signs are counted likewise. A percentage is null where the mean size is within the margin. Agreement between methods doesn't show that they're right.", "quantities": [{"quantity": "adsorption energy, in eV", "methods_and_checks": ["Plane-wave PAW DFT, with one adsorbate in a periodic slab's cell. A learned potential proposed the poses, r²SCAN+rVV10 relaxed the best, and the other functionals took its lowest structure, which they relaxed again on metals and left as it was elsewhere, so another form may be lower in them. Each value is for the lowest structure found in which the adsorbate stays whole, counted from the clean slab and the free adsorbate, and is negative for binding. A member that reacted in every start, or in effect in its lowest structure, is missing. Reactions weren't searched for and no barrier was calculated, so a member with no remark on a lower product may be only metastable too. Members can also differ in their cell, as each one's coverage shows, and unlike surfaces in their slab's thickness and in how fully they're ended."], "members": [{"member": "AlMe3", "note": "0.7 per nm²; Al bonded to the surface's O at 1.97 Å; counted from a metastable form of the clean slab; counted from the monomer, though its vapour can be largely dimers; its class is unchecked against measurements", "r²SCAN+rVV10": -1.18, "rev-vdW-DF2": -0.98, "RPBE-D3": -0.94, "HSE06-D3": -1.2, "ωB97M-V": -1.18}, {"member": "GaMe3", "note": "0.7 per nm²; Ga bonded to the surface's O at 2.20 Å; counted from a metastable form of the clean slab; its class is unchecked against measurements", "r²SCAN+rVV10": -0.79, "rev-vdW-DF2": -0.62, "RPBE-D3": -0.59, "HSE06-D3": -0.81, "ωB97M-V": -0.8}, {"member": "InMe3", "note": "0.7 per nm²; In bonded to the surface's O at 2.40 Å; counted from a metastable form of the clean slab; its class is unchecked against measurements", "r²SCAN+rVV10": -0.81, "rev-vdW-DF2": -0.63, "RPBE-D3": -0.61, "HSE06-D3": -0.85, "ωB97M-V": -0.83}], "agreement": {"margin": 0.05, "all methods": {"on_each_member's_sign": {"agree": 3, "disagree": 0}, "on_each_pair's_order": {"agree": 2, "disagree": 0, "too_close_to_tell": 1}}, "rev-vdW-DF2 against r²SCAN+rVV10": {"on_each_member's_sign": {"agree": 3, "disagree": 0}, "on_each_pair's_order": {"agree": 2, "disagree": 0, "too_close_to_tell": 1}, "mean_difference": 0.183, "mean_absolute_difference_as_percent_of_the_mean_size": 19.8, "mean_absolute_difference_in_changes_between_members_as_percent_of_their_mean_size": 7.7}, "RPBE-D3 against r²SCAN+rVV10": {"on_each_member's_sign": {"agree": 3, "disagree": 0}, "on_each_pair's_order": {"agree": 2, "disagree": 0, "too_close_to_tell": 1}, "mean_difference": 0.213, "mean_absolute_difference_as_percent_of_the_mean_size": 23.0, "mean_absolute_difference_in_changes_between_members_as_percent_of_their_mean_size": 10.3}, "HSE06-D3 against r²SCAN+rVV10": {"on_each_member's_sign": {"agree": 3, "disagree": 0}, "on_each_pair's_order": {"agree": 2, "disagree": 0, "too_close_to_tell": 1}, "mean_difference": -0.0267, "mean_absolute_difference_as_percent_of_the_mean_size": 2.9, "mean_absolute_difference_in_changes_between_members_as_percent_of_their_mean_size": 5.1}, "ωB97M-V against r²SCAN+rVV10": {"on_each_member's_sign": {"agree": 3, "disagree": 0}, "on_each_pair's_order": {"agree": 2, "disagree": 0, "too_close_to_tell": 1}, "mean_difference": -0.01, "mean_absolute_difference_as_percent_of_the_mean_size": 1.1, "mean_absolute_difference_in_changes_between_members_as_percent_of_their_mean_size": 5.1}}}]}